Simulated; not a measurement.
{"formula": "KLa9Si6O26", "space_group": "P3", "property": "orbital make-up of the electronic states", "method": {"name": "r²SCAN, with Löwdin's projections of the states", "program": "our DFT code", "known_error": "In our tests on 61 crystals, our DFT code and VASP agreed within 0.05 eV on a centre and 1 point on a share nine times in ten, but another choice of orbitals often changes a share by 10 to 60% of itself, and typically moves a centre by 0.1 eV, or by 0.3 for an early metal's d and 0.7 for a metal's p."}, "notes": ["Our DFT code projects the states on free atoms' orbitals, made orthogonal by Löwdin's method, and our own script averages over energy, so counts and shares are approximate.", "A shell's centre is the mean energy of the middle 80% of its filled states, over all its element's atoms, and its marks are the means around their 10% and 90% points. Its count includes its share of the bonds, so a formally empty shell has one too.", "What a shell has below the lowest energy that is counted, as in the 2s bands of N, O and F, is left out, so its count can be short.", "Energies are from the valence-band top, and states are counted down to −12 eV, or −17 for K 3p. A shell may have gaps between its marks, so its centre is a mean and needn't be a level. Weight in a distant band can pull a mark far out, and the centre too.", "The shares of the highest filled and the lowest empty state are means over any states that are degenerate with them. Those within 0.3 eV can differ, since a flatter band nearby can outweigh that state.", "The rest of the states lies in shells that aren't named, such as most elements' outer s, or in no orbital, as between the atoms. Most metals' empty p shells aren't projected on, so their neighbours' counts and shares take in part of that weight.", "The d shell of La is wide enough to take in part of the neighbours' states, so its weight in the filled states can be too high.", "The f shell of La is empty in the free atom, so its count is mixed in from other states, and its weight in the filled states depends much on the projection.", "r²SCAN puts the empty f levels of La too low, so their share of the lowest empty states can be too high.", "The remaining notes are on the crystal's structure and ground state.", "The gap in r²SCAN is typically 20 to 30% too narrow, by our tests."], "values": {"filled_shells": {"K 3p": {"electrons_per_atom": 6.0, "centre_eV": -10.64, "lower_mark_eV": -10.7, "upper_mark_eV": -10.6}, "La 5d": {"electrons_per_atom": 1.1, "centre_eV": -2.49, "lower_mark_eV": -4.6, "upper_mark_eV": -0.8}, "La 4f": {"electrons_per_atom": 0.2, "centre_eV": -1.55, "lower_mark_eV": -3.9, "upper_mark_eV": -0.4}, "Si 3p": {"electrons_per_atom": 0.9, "centre_eV": -3.77, "lower_mark_eV": -4.4, "upper_mark_eV": -2.5}, "O 2p": {"electrons_per_atom": 4.9, "centre_eV": -2.08, "lower_mark_eV": -4.5, "upper_mark_eV": -0.6}}, "shares_within_0.3_eV_of_the_valence_band_top_percent": {"O 2p": 91, "La 5d": 3, "La 4f": 2, "the rest": 3}, "shares_within_0.3_eV_of_the_conduction_band_bottom_percent": {"La 4f": 90, "La 5d": 7, "O 2p": 1, "the rest": 2}, "shares_of_the_highest_filled_state_percent": {"O 2p": 94, "La 5d": 2, "La 4f": 1, "the rest": 3}, "shares_of_the_lowest_empty_state_percent": {"La 4f": 88, "La 5d": 6, "O 2p": 1, "Si 3p": 1, "the rest": 5}}, "structure": {"cell": {"a": 9.714, "c": 7.27}, "sites": [["K", "1a", 0, 0, -0.0013], ["La", "1a", 0, 0, 0.4983], ["La", "1b", "1/3", "2/3", 0.0035], ["La", "1b", "1/3", "2/3", 0.5042], ["La", "3d", 0.4191, 0.3177, 0.7559], ["La", "3d", 0.4347, 0.0908, 0.2514], ["Si", "3d", 0.0383, 0.7321, 0.2551], ["Si", "3d", 0.0665, 0.3658, 0.7466], ["O", "1c", "2/3", "1/3", 0.261], ["O", "1c", "2/3", "1/3", 0.7505], ["O", "3d", 0.0079, 0.4215, 0.9292], ["O", "3d", 0.0231, 0.4402, 0.5682], ["O", "3d", 0.0761, 0.2188, 0.2659], ["O", "3d", 0.1549, 0.6549, 0.2519], ["O", "3d", 0.1927, 0.0165, 0.7302], ["O", "3d", 0.1984, 0.7388, 0.7575], ["O", "3d", 0.3273, 0.2481, 0.4348], ["O", "3d", 0.3392, 0.2574, 0.0796]], "relaxed_in": "r²SCAN", "starting_structure": "a guess, made by putting other elements into another crystal's structure, and relaxing or resizing it with learned potentials"}, "ground_state": {"method": "r²SCAN", "program": "our DFT code", "energy_above_hull_meV_per_atom": 0, "magnetic_order": "none"}, "notes_on_the_results": {"notes": ["The highest energy at which K 3p holds most of the states is −10.62 eV, and the next band begins 4.60 eV above that."]}, "run_times": {"this_property": ["Our DFT code, r²SCAN single point with density of states (42 atoms, 36 k-points, 392-point k-mesh for the density of states): 5.7 min on 16 vCPUs (Intel Xeon)."]}}